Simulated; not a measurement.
{"property": "how strain changes a point defect's energies", "host": "diamond", "formula": "C", "defect": "Cu on a site of C", "symbol": "Cu_C", "method": "Plane-wave PAW DFT, in a supercell of 256 sites with one k-point away from Γ, Gaussian smearing of 0.01 eV and no symmetry, at 0 K and without vibrations, dispersion or spin–orbit coupling. Each charge starts from its own lowest site, structure and spin, which a search of many sites, rebonded shapes and random moves had found in r²SCAN and HSE06, without strain. HSE06 relaxed the atoms to 0.005 eV/Å without strain, and to 0.01 at each strain of the series. DD-r²SCAN and r²SCAN each moved the atoms again, without strain. Each method has its own lattice and elastic constants, and its cutoff's middle is 390 eV in HSE06, 450 eV in DD-r²SCAN and 450 eV in r²SCAN. DD-r²SCAN is a dielectric-dependent global hybrid on r²SCAN, whose 17.3% of exact exchange is the inverse of r²SCAN's optical permittivity. G₀W₀ gives only the slope of the host's gap, on r²SCAN's orbitals and lattice and among 6×6×6 k-points. Each relaxed cell was searched for lower electronic states, with an open shell's net spin held. A strained one starts from the unstrained structure and magnetic order, so another form may come lower under strain. Dipoles come from the stress less the perfect supercell's, averaged over the defect's own symmetry. Charged formation energies have Kumagai and Oba's correction, with r²SCAN's static permittivity and its slope in the strain. Their dipoles take the band edge's own slope, in place of the program's estimated offset.", "known_error": "Against measurements, and as a share of their mean size, HSE06 missed the volumes of 12 dopants in Si, Ge, GaAs and diamond by 20% on average, the pressure shifts of 16 levels in Si, Ge, GaAs and InP by 19%, and the traceless dipoles of 6 defects in Si and diamond by 26%, with every clear sign right. Most of those levels' shifts are largely the band's own. No other host was checked, and so no oxide or nitride.", "definitions": "Strain and stress are positive in tension. The conventional cell's a lies along x and its b in the plane of x and y, and tensors are listed as xx, yy, zz, yz, xz and xy. The elastic dipole is minus the formation energy's slope in the strain, with the atoms' chemical potentials fixed. The relaxation volume is that energy's slope in the pressure, where 1 Å³ is 6.24 meV/GPa. It's the crystal's change of volume at a fixed number of sites. An atom's listed neighbours are only its nearest, and may leave out bonds that are over about a tenth longer. A charged defect's values depend on where its electrons go, and have the Fermi level tied to the valence band's top unless they name the conduction band. Where a strain splits either edge, dipoles and slopes take its mean, while the series takes the highest valence state and the lowest conduction one. Under biaxial strain the crystal is a film on the named plane with a free face, and under uniaxial stress a bar along the named direction with free sides, both by linear elasticity. Slopes are for the printed orientation under each equivalent plane or direction. The series takes at each sign the one that lowers the energy most, as if the defect could turn. Each charge is oriented and turned by itself, so the difference of two charges' printed slopes needn't be a level's.", "notes": ["By the search it can also take the charge +1, at which it wasn't strained.", "At a biaxial strain of -1% in HSE06, the charge -2 may have changed its form, as its energy is 16 meV lower than the stresses account for.", "At a biaxial strain of +1% in HSE06, the charge -2 may have changed its form, as its energy is 54 meV lower than the stresses account for."], "host_crystal": {"space_group": "Fd-3m", "a_b_c_Å": {"HSE06": [3.545, 3.545, 3.545], "DD-r²SCAN": [3.546, 3.546, 3.546], "r²SCAN": [3.56, 3.56, 3.56]}, "volume_per_atom_Å3": {"HSE06": 5.57, "DD-r²SCAN": 5.57, "r²SCAN": 5.64}, "bulk_modulus_GPa": {"HSE06": 471, "DD-r²SCAN": 471, "r²SCAN": 451}, "elastic_constants_in_HSE06_GPa": {"C11": 1138, "C12": 137, "C44": 609}, "band_gap_eV": {"HSE06": 5.33, "DD-r²SCAN": 5.62, "r²SCAN": 4.36}, "gap_under_pressure_meV_per_GPa": {"HSE06": 5.3, "DD-r²SCAN": 5.4, "r²SCAN": 5.1, "G₀W₀": 6.2}, "dipole_to_add_per_unit_charge_for_the_conduction_band_in_HSE06_eV": [2.5, 2.5, 2.5, 0.0, 0.0, 0.0]}, "states": [{"charge": 0, "net_spin_μB": 3, "structure_in_HSE06": {"point_group_within_0.04_Å": "-43m", "in_words": "One Cu has 4 C at 1.79 Å, and lies on a site of C, which in the perfect crystal has 4 neighbours at a mean 1.53 Å. The largest moments, in μB, are 0.77 on Cu, 0.29 on C, 0.29 on C and 0.29 on C.", "nearest_atoms_Å": ["Cu 0.00 0.00 0.00", "C 1.03 -1.03 -1.03", "C -1.03 1.03 -1.03", "C -1.03 -1.03 1.03", "C 1.03 1.03 1.03"]}, "Bader_charges_and_volumes_in_HSE06": "Cu +0.61 e and 7.9 Å³", "elastic_dipole_eV": {"HSE06": [26.0, 26.0, 26.0, 0.0, 0.0, 0.0], "DD-r²SCAN": [26.1, 26.1, 26.1, 0.0, 0.0, 0.0], "r²SCAN": [25.4, 25.4, 25.4, 0.0, 0.0, 0.0]}, "relaxation_volume_Å3": {"HSE06": 8.9, "DD-r²SCAN": 8.9, "r²SCAN": 9.0}, "slopes_of_the_formation_energy": {"meV_per_%_of_biaxial_strain": {"(0 0 1), (0 1 0), (1 0 0)": {"HSE06": -458, "DD-r²SCAN": -464, "r²SCAN": -453}}, "meV_per_%_of_strain_under_uniaxial_stress": {"[1 1 0], [1 -1 0], [1 0 -1], [0 1 1], [1 0 1], [0 1 -1]": {"HSE06": -227, "DD-r²SCAN": -230, "r²SCAN": -224}}}}, {"charge": -1, "net_spin_μB": 2, "structure_in_HSE06": {"point_group_within_0.04_Å": "mm2", "in_words": "One Cu has 4 C at 1.76 to 1.80 Å, and lies on a site of C, which in the perfect crystal has 4 neighbours at a mean 1.53 Å. The largest moments, in μB, are 0.64 on Cu, 0.26 on C, 0.26 on C and 0.10 on C.", "nearest_atoms_Å": ["Cu 0.00 0.00 0.00", "C -0.91 1.06 -1.06", "C -0.91 -1.06 1.06", "C 1.10 -1.00 -1.00", "C 1.10 1.00 1.00"]}, "Bader_charges_and_volumes_in_HSE06": "Cu +0.60 e and 7.9 Å³", "elastic_dipole_eV": {"HSE06": [22.1, 29.3, 29.3, -7.6, 0.0, 0.0], "DD-r²SCAN": [22.1, 29.5, 29.5, -7.8, 0.0, 0.0], "r²SCAN": [21.5, 28.6, 28.6, -7.3, 0.0, 0.0]}, "relaxation_volume_Å3": {"HSE06": 9.2, "DD-r²SCAN": 9.2, "r²SCAN": 9.3}, "relaxation_volume_with_the_Fermi_level_at_the_conduction_band_Å3": {"HSE06": 8.3, "DD-r²SCAN": 8.3, "r²SCAN": 8.5}, "slopes_of_the_formation_energy": {"meV_per_%_of_biaxial_strain": {"(0 0 1), (0 1 0)": {"HSE06": -444, "DD-r²SCAN": -450, "r²SCAN": -440}, "(1 0 0)": {"HSE06": -533, "DD-r²SCAN": -541, "r²SCAN": -525}}, "meV_per_%_of_strain_under_uniaxial_stress": {"[1 1 0], [1 -1 0], [1 0 -1], [1 0 1]": {"HSE06": -220, "DD-r²SCAN": -223, "r²SCAN": -217}, "[0 1 1]": {"HSE06": -187, "DD-r²SCAN": -189, "r²SCAN": -186}, "[0 1 -1]": {"HSE06": -341, "DD-r²SCAN": -346, "r²SCAN": -333}}}}, {"charge": -2, "net_spin_μB": 1, "structure_in_HSE06": {"point_group_within_0.04_Å": "3m", "in_words": "One Cu has 4 C at 1.78 to 1.79 Å, and lies on a site of C, which in the perfect crystal has 4 neighbours at a mean 1.53 Å. The largest moments, in μB, are 0.41 on Cu and 0.20 on C.", "nearest_atoms_Å": ["Cu 0.00 0.00 0.00", "C -0.99 -0.99 -1.10", "C -0.99 1.10 0.99", "C 1.10 -0.99 0.99", "C 1.03 1.03 -1.03"]}, "Bader_charges_and_volumes_in_HSE06": "Cu +0.53 e and 7.9 Å³", "elastic_dipole_eV": {"HSE06": [28.4, 28.4, 28.4, 4.2, 4.2, -4.2], "DD-r²SCAN": [28.5, 28.5, 28.5, 4.3, 4.3, -4.3], "r²SCAN": [27.6, 27.6, 27.6, 4.1, 4.1, -4.1]}, "relaxation_volume_Å3": {"HSE06": 9.7, "DD-r²SCAN": 9.7, "r²SCAN": 9.8}, "relaxation_volume_with_the_Fermi_level_at_the_conduction_band_Å3": {"HSE06": 7.9, "DD-r²SCAN": 8.0, "r²SCAN": 8.2}, "slopes_of_the_formation_energy": {"meV_per_%_of_biaxial_strain": {"(0 0 1), (0 1 0), (1 0 0)": {"HSE06": -499, "DD-r²SCAN": -507, "r²SCAN": -493}}, "meV_per_%_of_strain_under_uniaxial_stress": {"[1 1 0], [1 0 -1], [0 1 -1]": {"HSE06": -204, "DD-r²SCAN": -208, "r²SCAN": -201}, "[1 -1 0], [0 1 1], [1 0 1]": {"HSE06": -290, "DD-r²SCAN": -294, "r²SCAN": -285}}}}], "levels": [{"transition": "(0/-1)", "above_the_valence_band_eV": {"HSE06": 2.72, "DD-r²SCAN": 2.88, "r²SCAN": 2.28}, "growth_of_its_distance_from_the_valence_band_meV_per_GPa": {"HSE06": 2, "DD-r²SCAN": 2, "r²SCAN": 2}, "growth_of_its_distance_from_the_conduction_band_meV_per_GPa": {"HSE06": 3, "DD-r²SCAN": 3, "r²SCAN": 3}}, {"transition": "(-1/-2)", "above_the_valence_band_eV": {"HSE06": 4.04, "DD-r²SCAN": 4.2, "r²SCAN": 3.57}, "growth_of_its_distance_from_the_valence_band_meV_per_GPa": {"HSE06": 3, "DD-r²SCAN": 3, "r²SCAN": 3}, "growth_of_its_distance_from_the_conduction_band_meV_per_GPa": {"HSE06": 2, "DD-r²SCAN": 2, "r²SCAN": 2}}], "agreement_of_the_methods": "Each of the defect's volumes and slopes has 3 methods. Of the 15 that aren't close to zero, they agree on every sign, and their range is a median 3% of the largest size. They agree on the order of the charges' volumes.", "series_in_HSE06": {"hydrostatic_pressure": {"volume_change_%": [-1.5, 0.0, 1.5], "pressure_GPa": [7.27, 0.0, -6.85], "band_gap_eV": [5.365, 5.327, 5.29], "charge_0": {"change_in_formation_energy_meV": [395, 0, -386], "mean_distance_from_Cu_to_its_4_nearest_C_Å": [1.777, 1.786, 1.794]}, "charge_-1": {"change_in_formation_energy_meV": [408, 0, -400], "mean_distance_from_Cu_to_its_4_nearest_C_Å": [1.77, 1.778, 1.786]}, "charge_-2": {"change_in_formation_energy_meV": [430, 0, -422], "mean_distance_from_Cu_to_its_4_nearest_C_Å": [1.771, 1.779, 1.787]}, "(0/-1)_above_the_valence_band_eV": [2.732, 2.719, 2.705], "(-1/-2)_above_the_valence_band_eV": [4.06, 4.038, 4.015]}, "biaxial_strain_on_(0 0 1)_unless_another_is_named": {"strain_%": [-2.0, -1.0, 0.0, 1.0, 2.0], "stress_GPa": [-26.75, -12.89, 0.0, 11.97, 23.08], "volume_change_per_unit_strain": 1.76, "band_gap_eV": [5.068, 5.2, 5.327, 4.951, 4.59], "rise_of_the_valence_top_beyond_its_mean_slope_meV": [146, 69, 0, 130, 254], "what_spin–orbit_coupling_would_add_to_that_rise_meV": [0, 0, 0, -5, -5], "charge_0": {"change_in_formation_energy_meV": [914, 458, 0, -458, -916], "mean_distance_from_Cu_to_its_4_nearest_C_Å": [1.767, 1.776, 1.786, 1.795, 1.805]}, "charge_-1": {"plane": ["(0 0 1)", "(0 0 1)", null, "(1 0 0)", "(1 0 0)"], "change_in_formation_energy_meV": [600, 321, 0, -660, -1309], "mean_distance_from_Cu_to_its_4_nearest_C_Å": [1.758, 1.767, 1.778, 1.787, 1.796]}, "charge_-2": {"change_in_formation_energy_meV": [616, 320, 0, -862, -1707], "mean_distance_from_Cu_to_its_4_nearest_C_Å": [1.76, 1.769, 1.779, 1.787, 1.796]}, "(0/-1)_above_the_valence_band_eV": [2.404, 2.582, 2.719, 2.517, 2.326], "(-1/-2)_above_the_valence_band_eV": [4.054, 4.037, 4.038, 3.835, 3.64]}, "uniaxial_stress_along_[1 1 0]_unless_another_is_named": {"strain_%": [-1.0, 0.0, 1.0], "stress_GPa": [-12.67, 0.0, 11.93], "volume_change_per_unit_strain": 0.87, "band_gap_eV": [5.246, 5.327, 5.129], "rise_of_the_valence_top_beyond_its_mean_slope_meV": [52, 0, 63], "what_spin–orbit_coupling_would_add_to_that_rise_meV": [-4, 0, -4], "charge_0": {"change_in_formation_energy_meV": [225, 0, -228], "mean_distance_from_Cu_to_its_4_nearest_C_Å": [1.781, 1.786, 1.79]}, "charge_-1": {"direction": ["[0 1 1]", null, "[0 1 -1]"], "change_in_formation_energy_meV": [131, 0, -402], "mean_distance_from_Cu_to_its_4_nearest_C_Å": [1.773, 1.778, 1.782]}, "charge_-2": {"direction": ["[1 1 0]", null, "[1 -1 0]"], "change_in_formation_energy_meV": [64, 0, -428], "mean_distance_from_Cu_to_its_4_nearest_C_Å": [1.774, 1.779, 1.782]}, "(0/-1)_above_the_valence_band_eV": [2.625, 2.719, 2.545], "(-1/-2)_above_the_valence_band_eV": [3.97, 4.038, 4.012]}}, "run_times": ["HSE06 relaxation and search for lower states of the perfect supercell, in the DFT code (256 atoms): 571 s on 8 vCPUs (AMD EPYC).", "HSE06 relaxation and search for lower states, in the DFT code, 3 runs (256 atoms): 25 to 53 s each on one H200.", "HSE06 relaxations and searches for lower states under strain of the perfect supercell, in the DFT code, 5 runs (256 atoms): 35 to 60 s each on one H200.", "HSE06 relaxations and searches for lower states under strain of the perfect supercell, in the DFT code, 2 runs (256 atoms): 37 to 60 s each on one H100.", "HSE06 relaxations and searches for lower states under strain, in the DFT code, 2 runs (256 atoms): 133 to 214 s each on one H200.", "HSE06 relaxations and searches for lower states under strain, in the DFT code (256 atoms): 173 s on one H100.", "HSE06 relaxation and search for lower states, in the DFT code (256 atoms): 30 s on one H100.", "DD-r²SCAN relaxation and search for lower states of the perfect supercell, in the DFT code (256 atoms): 37 s on one H200.", "DD-r²SCAN relaxation and search for lower states, in the DFT code, 3 runs (256 atoms): 38 to 56 s each on one H200.", "r²SCAN relaxation and search for lower states of the perfect supercell, in the DFT code (256 atoms): 114 s on 8 vCPUs (AMD EPYC).", "r²SCAN relaxation and search for lower states, in the DFT code, 3 runs (256 atoms): 229 to 260 s each on 8 vCPUs (AMD EPYC, Intel Xeon)."]}